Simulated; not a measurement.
{"formula": "CaPt12B6", "space_group": "R-3m", "property": "plasma frequency and Fermi velocity", "method": {"name": "r²SCAN", "program": "The DFT code and BoltzTraP2 26.3.1", "known_error": "In our tests on 28 metals, its plasma frequencies missed the measured ones by 13% in the median and were mostly too high, most of all in the magnets Fe and FeSn, at 1.7 and 2.6 times the measured."}, "notes": ["BoltzTraP2 interpolated the bands from 595 irreducible k-points. The sums over the Fermi surface are at 300 K, without spin–orbit coupling. The plasma frequency is Drude's, unscreened. All electrons are taken to have one mean free path λ, which isn't calculated. Correlations that make electrons heavier are left out."], "structure": {"cell": {"a": 11.011, "c": 7.975}, "sites": [["Ca", "3a", 0, 0, 0], ["Pt", "18g", 0.3764, 0, 0.5], ["Pt", "18h", 0.0959, 0.9041, 0.3738], ["B", "18h", 0.1188, 0.8812, 0.668]], "relaxed_in": "r²SCAN", "starting_structure": "a guess, made by putting other elements into another crystal's structure, and relaxing or resizing it with learned potentials"}, "values": {"plasma_frequency_eV": 3.22, "rms_fermi_velocity_1e5_m_per_s": 4.26, "resistivity_times_mean_free_path_1e-16_ohm_m2": 22.2, "lowest_plasma_frequency_eV": 2.83, "highest_plasma_frequency_eV": 3.4, "resistivity_times_mean_free_path_along_best_axis_1e-16_ohm_m2": 20.0, "resistivity_times_mean_free_path_along_worst_axis_1e-16_ohm_m2": 28.4}, "ground_state": {"method": "r²SCAN", "program": "dft", "energy_above_hull_meV_per_atom": 131, "magnetic_order": "none"}, "notes_on_the_results": {"notes": ["The plasma frequency is 3.40 eV in the ab plane and 2.83 along c, with a root mean square of 3.22. On their own k-mesh, these sums have 0.32 states per eV and atom at the Fermi level.", "The resistivity times λ is 20.0 × 10⁻¹⁶ Ω m² in the ab plane and 28.4 along c, with a harmonic mean of 22.2."]}, "run_times": {"this_property": ["r²SCAN single point with band energies, 7 runs (19 atoms, 180 k-points): from 16 s (bands at 44 k-points) to 1.8 min (bands at 595 k-points) on 16 vCPUs (Intel Xeon), summing to 6.0 min.", "BoltzTraP2, band interpolation and Boltzmann transport, 4 runs (19 atoms, 6 bands): from 4 s (44 irreducible k-points) to 7 s (595 irreducible k-points) on 4 vCPUs (AMD EPYC), summing to 21 s.", "Together these used 98 vCPU-minutes."]}}